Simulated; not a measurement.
{"property": "local vibrational modes of a defect", "host": "wurtzite AlN", "formula": "AlN", "defect": "P on a site of Al", "symbol": "P_Al", "charge": "0", "space_group_of_the_host": "P6_3mc", "series": ["Local modes of an atom on a site of Al in wurtzite AlN", "Local modes of P_Al in wurtzite AlN, by charge", "Local modes of P_Al(0) across hosts"], "method": "Every value is calculated by DFT, and not measured, in the plane-wave PAW program VASP 6.6.1, and is in the meta-GGA r²SCAN unless it's under another method's name. The cell has 72 sites, on the lattice of r²SCAN in our DFT code, with one mean-value k-point, a cutoff of 500 eV and the PAW files Al, N_GW_new and P_GW. Each run began with a rough one in PBEsol. The form and spin that it starts from were the lowest at this charge in HSE06, in a search of many sites, shapes and spins in our DFT code, in which this charge is stable for some Fermi levels. That leaves out states whose carrier spreads into the host's bands. Such a search misses a lower form in about 4% of cases. r²SCAN relaxed that start, and moved the light atom (P#1) by ±0.02 Å along three axes. The other force constants began as the perfect supercell's in r²SCAN, with guessed springs for new bonds. Those that a local mode needs were then calculated, by further moves along it, until at least 95% of it lay along calculated moves. That analysis is by our own code. To compare methods, the screened hybrid HSE06 and the GGAs PBEsol and RPBE were each set to relax the defect in that cell, and to move one light atom there along its stiffest axis. All keep that one lattice. Each method's own would change its values. There is no dispersion term, spin–orbit coupling, temperature or zero-point expansion of the lattice.", "lab_check": "For modes of heavier atoms, r²SCAN passed a check against 45 measured lines in semiconductors, with none in an oxide. It found no mode for one. Its harmonic values of the rest were 2.0% off on average and 9% at worst, and its changes between defects in one host were 8% off, with the right sign in 269 of the 270 that were over 3%. HSE06 was about 2% off, and PBEsol and RPBE 3 to 4% too low. Over both H and heavier atoms, 45 isotope shifts were 4.6% off. Most of the measured lines were read in abstracts, reviews and tables, and no mode in a gap of the host's bands was among them.", "known_error": "In 95 defects in oxides, nitrides and other crystals with wide gaps, a cell of about twice this size changed local modes by 0.5% on average and 2.6% at most, but for one that relaxed otherwise. A 2×2×2 k-mesh changed those of about 120 defects by 0.2% on average and 3% at most. Harder PAW files at 950 eV changed 115 defects' modes by 0.5% on average and 7% at most. Moving every atom changed three defects' by at most 0.2%. A mode near a band's edge can count as local in one cell and not in another, and one can be missed if it's weakly localised, above all in a gap, or if it lies mostly on a displaced neighbour. Under 1,000 cm⁻¹ HSE06's values, which come from its forces, are now and then rough. ", "definitions": "A local mode here lies outside the perfect crystal's phonon bands (over 1% above their top, or in a gap and 2.5% clear of them), and has at least 30% of its kinetic energy on the light atoms and their neighbours. The defect's other atoms may have modes of their own, which are given apart, and only where they were calculated and lie over 2% above the bands. The point group is that of the atoms within about 3 Å of the defect, to 0.05 Å. Modes that it makes degenerate are given as one, at their mean, since the cell's shape and its k-points can split them, and can lower the point group too. Wavenumbers are harmonic unless they're called anharmonic, and are for each element's commonest isotope. Whether a mode shows in infrared absorption or Raman scattering isn't calculated. A light atom's force constants and own wavenumbers are with every other atom held, along its three principal axes, and aren't lines of a spectrum. Its quartiles are those of the wavenumbers among which its kinetic energy along that axis is shared once all atoms move. Inside the host's bands these are rough, since they rest mostly on the perfect crystal's force constants, and are no sharp lines. A small v is a vacancy.", "structure_in_r²SCAN": {"shape": "One P lies on a 4-fold site of Al, with 3 N at 1.78 Å. Of the host's other atoms, these have drawn together: Al–N from 3.08 to 1.97 Å.", "point_group": "C3v", "atoms_Å": {"P#1": "0.000 0.000 0.000", "N#2": "1.437 -0.831 -0.633", "N#3": "-0.001 1.658 -0.639", "N#4": "-1.435 -0.835 -0.638", "N#5": "0.011 -0.002 2.822"}, "largest_force_left_eV/Å": 0.006}, "electrons_in_r²SCAN": {"net_spin_μB": 0, "least_gap_within_one_spin_at_the_k_point_eV": 3.27, "energies_of_other_net_spins_above_it_unrelaxed_eV": {"2 μB": 2.85}}, "top_of_the_host's_phonon_bands_in_r²SCAN": "898 cm⁻¹, from the force constants of a perfect cell of 160 sites. Those lack the long-range field of the longest longitudinal optical waves, which may lie higher, or in a gap. Without that field a gap among the optical bands can also close, and a mode in it then isn't listed.", "local_modes": "In r²SCAN none was found about P#1, whose motion is shared among the host's own modes, or only weakly localised.", "light_atoms_in_r²SCAN": [{"atom": "P#1", "neighbours_Å": {"N#2": 1.777, "N#3": 1.777, "N#4": 1.779}, "principal_axes": [{"axis": "-0.01 0.00 1.00", "force_constant_eV/Å²": 25.9, "own_wavenumber_cm⁻¹": 477, "quartiles_cm⁻¹": [340, 430, 470]}, {"axis": "-0.50 0.86 0.00", "force_constant_eV/Å²": 18.8, "own_wavenumber_cm⁻¹": 407, "quartiles_cm⁻¹": [220, 320, 500]}, {"axis": "0.86 0.50 0.01", "force_constant_eV/Å²": 18.6, "own_wavenumber_cm⁻¹": 405, "quartiles_cm⁻¹": [200, 310, 470]}]}], "own_wavenumber_of_P#1_along_its_stiffest_axis": {"by_method_cm⁻¹": {"r²SCAN": 477, "HSE06": 485, "PBEsol": 457, "RPBE": 460}, "methods'_range_as_%_of_their_mean": 5.8}, "bonds_by_method_Å": {"mean from P#1 to N#2, N#3 and N#4": {"r²SCAN": 1.777, "HSE06": 1.768, "PBEsol": 1.778, "RPBE": 1.784}}, "host_crystal": {"primitive_cell_Å": ["3.1071 0.0000 0.0000", "-1.5536 2.6908 0.0000", "0.0000 0.0000 4.9789"], "supercell_matrices": {"72 sites": [[-3, -1, -1], [3, 1, -1], [0, -3, 1]]}}, "run_times": ["r²SCAN relaxation, force constants and local modes, in VASP, in the small cell (72 atoms): 1,312 s on 16 vCPUs (Intel Xeon).", "HSE06 relaxation and displacements, in VASP, in the small cell (72 atoms): 568 s on 16 vCPUs (AMD EPYC).", "PBEsol relaxation and displacements, in VASP, in the small cell (72 atoms): 151 s on 16 vCPUs (AMD EPYC).", "RPBE relaxation and displacements, in VASP, in the small cell (72 atoms): 531 s on 16 vCPUs (AMD EPYC).", "r²SCAN single point at another spin, in VASP, in the small cell (72 atoms): 179 s on 16 vCPUs (AMD EPYC)."]}